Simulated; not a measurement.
{"series": "Local modes of an atom on a site of O in bixbyite In₂O₃", "what_changes": "the atom, with its charge", "about": "These values are gathered from the members' own records, and the series may have further members that aren't given here. A pair of members is compared in the methods that have both. The methods disagree on it if two put it in opposite orders, each by more than any stated margin, and it's otherwise too close to tell if one is within that margin. Signs are counted likewise. A percentage is null where the mean size is within the margin. Agreement between methods doesn't show that they're right.", "quantities": [{"quantity": "the harmonic wavenumber of the highest local vibrational mode of the defect's light atoms and their neighbours, in cm⁻¹", "methods_and_checks": ["Plane-wave PAW DFT in VASP, by finite displacements, in cells of 64 to 224 sites. Each method relaxes the defect itself, on one fixed lattice. A mode counts as local only outside the host's phonon bands, so a defect with none may still vibrate faster than one whose mode lies in a gap between them. Another method's value is for the mode that is highest in r²SCAN, though it may not be that method's own highest. It's r²SCAN's value times their ratio, which may be from a smaller cell or fewer k-points. A small v is a vacancy. For modes of heavier atoms, r²SCAN passed a check against 45 measured lines in semiconductors, with none in an oxide. It found no mode for one. Its harmonic values of the rest were 2.0% off on average and 9% at worst, and its changes between defects in one host were 8% off, with the right sign in 269 of the 270 that were over 3%. HSE06 was about 2% off, and PBEsol and RPBE 3 to 4% too low."], "members": [{"member": "C_O(+2)", "note": "In r²SCAN it lies 127% above the host's phonon bands. The light atom with the largest share is C (63%), which is nearest to O at 1.27 Å and O at 1.30 Å.", "r²SCAN": 1428.0, "HSE06": 1498.0, "PBEsol": 1408.0, "RPBE": 1404.0}, {"member": "N_O(+2)", "note": "In r²SCAN it lies 53% above the host's phonon bands. The light atom with the largest share is N (54%), which is nearest to O at 1.41 Å and In at 2.28 Å.", "r²SCAN": 958.0, "HSE06": 1063.0, "PBEsol": 966.0, "RPBE": 933.0}, {"member": "N_O(+3)", "note": "In r²SCAN it lies 116% above the host's phonon bands. The light atom with the largest share is N (53%), which is nearest to O at 1.27 Å and In at 2.31 Å.", "r²SCAN": 1356.0, "HSE06": 1481.0, "PBEsol": 1342.0, "RPBE": 1304.0}, {"member": "N_O(-1)", "note": "In r²SCAN it lies 12% above the host's phonon bands. The light atom with the largest share is N (85%), which is nearest to In at 2.10 Å and In at 2.13 Å.", "r²SCAN": 702.0, "HSE06": 701.0, "PBEsol": 678.0, "RPBE": 699.0}, {"member": "N_O(0)", "note": "In r²SCAN it lies 3% above the host's phonon bands, but so near them that the longest longitudinal optical waves, which the cell lacks, may reach it. The light atom with the largest share is N (63%), which is nearest to In at 2.13 Å and In at 2.18 Å.", "r²SCAN": 644.0, "HSE06": 646.0, "PBEsol": 621.0, "RPBE": 642.0}, {"member": "F_O(+1)", "note": "In r²SCAN no such mode was found."}, {"member": "P_O(+1)", "note": "In r²SCAN it lies 19% above the host's phonon bands. The light atom with the largest share is P (27%), which is nearest to O at 1.70 Å and In at 2.34 Å.", "r²SCAN": 745.0, "HSE06": 782.0, "PBEsol": 731.0, "RPBE": 719.0}, {"member": "S_O(+2)", "note": "In r²SCAN it lies 19% above the host's phonon bands. The light atom with the largest share is S (29%), which is nearest to O at 1.68 Å and In at 2.37 Å.", "r²SCAN": 749.0, "HSE06": 805.0, "PBEsol": 734.0, "RPBE": 719.0}, {"member": "S_O(0)", "note": "In r²SCAN it lies in the gap between the host's phonon bands, from 259 to 290 cm⁻¹, but so near them that the longest longitudinal optical waves, which the cell lacks, may reach it. The light atom with the largest share is S (25%), which is nearest to In at 2.35 Å and In at 2.42 Å.", "r²SCAN": 274.0, "HSE06": 272.0, "PBEsol": 266.0, "RPBE": 273.0}, {"member": "Cl_O(+1)", "note": "In r²SCAN no such mode was found."}], "agreement": {"margin": 10.0, "all methods": {"on_each_member's_sign": {"agree": 8, "disagree": 0}, "on_each_pair's_order": {"agree": 27, "disagree": 0, "too_close_to_tell": 1}}, "HSE06 against r²SCAN": {"on_each_member's_sign": {"agree": 8, "disagree": 0}, "on_each_pair's_order": {"agree": 27, "disagree": 0, "too_close_to_tell": 1}, "mean_difference": 49.0, "mean_absolute_difference_as_percent_of_the_mean_size": 5.8, "mean_absolute_difference_in_changes_between_members_as_percent_of_their_mean_size": 13.2}, "PBEsol against r²SCAN": {"on_each_member's_sign": {"agree": 8, "disagree": 0}, "on_each_pair's_order": {"agree": 27, "disagree": 0, "too_close_to_tell": 1}, "mean_difference": -13.8, "mean_absolute_difference_as_percent_of_the_mean_size": 1.8, "mean_absolute_difference_in_changes_between_members_as_percent_of_their_mean_size": 2.6}, "RPBE against r²SCAN": {"on_each_member's_sign": {"agree": 8, "disagree": 0}, "on_each_pair's_order": {"agree": 27, "disagree": 0, "too_close_to_tell": 1}, "mean_difference": -20.4, "mean_absolute_difference_as_percent_of_the_mean_size": 2.4, "mean_absolute_difference_in_changes_between_members_as_percent_of_their_mean_size": 4.6}}}]}